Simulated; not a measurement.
{"series": "Single impacts of Ar at 50 eV on Cu(111), along the normal, aimed at a point 0.1 Å from the highest atom of the first element in the host's formula", "what_changes": "the surface's ending or coverage, and with it the atoms at the aim", "about": "These values are gathered from the members' own records, and the series may have further members that aren't given here. A pair of members is compared in the methods that have both. The methods disagree on it if two put it in opposite orders, each by more than any stated margin, and it's otherwise too close to tell if one is within that margin. Signs are counted likewise. A percentage is null where the mean size is within the margin. Agreement between methods doesn't show that they're right.", "quantities": [{"quantity": "the share of its energy that the projectile takes away, in %", "methods_and_checks": [{"for": ["bare Cu(111)"], "about": "Each value is from one trajectory of a neutral atom into a slab at rest, by Born–Oppenheimer dynamics in VASP in the functional that is named. In r²SCAN this method passed our check against measured scattering and trapping of noble gases on Pt and W, which doesn't test damage or sputtering. The periodic cells are small, which can change what leaves and the damage. Such cells were tested against much larger ones with Ar, on a learned potential. Where either cell lost an atom off its top, both lost as many in about 70%. The counts of broken bonds differed by 28% of their mean. Bonds are judged by distance."}, {"for": ["bare Cu(111), after adding 9.1 Cl per nm²"], "about": "Each value is from one trajectory of a neutral atom into a slab at rest, by Born–Oppenheimer dynamics in VASP in the functional that is named. It hasn't been checked against measurements. The periodic cells are small, which can change what leaves and the damage. Such cells were tested against much larger ones with Ar, on a learned potential. Where either cell lost an atom off its top, both lost as many in about 70%. The counts of broken bonds differed by 28% of their mean. Bonds are judged by distance."}], "members": [{"member": "bare Cu(111)", "note": "In r²SCAN: The Ar is reflected, and keeps 5.21 eV (10.4% of its energy). Nothing else leaves within 531 fs. Once relaxed, atoms of the slab that have moved by over 1 Å: 2 Cu (the deepest began 2.1 Å beneath the host's top), of which 2 took a like atom's place. The furthest move is 2.53 Å. Bonds between its remaining atoms that are broken: 11 Cu–Cu. New ones: 11 Cu–Cu (2.51 to 2.55 Å). That is only a rearrangement, within 0.2 eV of the untouched slab's energy. Its own record lists a doubt.", "r²SCAN": 10.4}, {"member": "bare Cu(111), after adding 9.1 Cl per nm²", "note": "In r²SCAN: The Ar is reflected, and keeps 1.68 eV (3.4% of its energy). Nothing else leaves within 537 fs. Its own record lists a doubt.", "r²SCAN": 3.4, "PBEsol": 3.4, "RPBE": 4.3}]}, {"quantity": "the projectile's greatest depth beneath the top layer of Cu atoms, in Å", "methods_and_checks": [{"for": ["bare Cu(111)"], "about": "Each value is from one trajectory of a neutral atom into a slab at rest, by Born–Oppenheimer dynamics in VASP in the functional that is named. In r²SCAN this method passed our check against measured scattering and trapping of noble gases on Pt and W, which doesn't test damage or sputtering. That layer's height is the one above which the slab at rest has about one such atom per 30 Å²."}, {"for": ["bare Cu(111), after adding 9.1 Cl per nm²"], "about": "Each value is from one trajectory of a neutral atom into a slab at rest, by Born–Oppenheimer dynamics in VASP in the functional that is named. It hasn't been checked against measurements. That layer's height is the one above which the slab at rest has about one such atom per 30 Å²."}], "members": [{"member": "bare Cu(111)", "note": "Its highest Cu, which is bonded to 9 Cu, lies 0.0 Å above that layer, and its highest atom of any kind 0.0 Å. Its own record lists a doubt.", "r²SCAN": -1.05}, {"member": "bare Cu(111), after adding 9.1 Cl per nm²", "note": "Its highest Cu, which is bonded to 9 Cu and 3 Cl, lies 0.2 Å above that layer, and its highest atom of any kind 1.8 Å. Its own record lists a doubt.", "r²SCAN": -1.33, "PBEsol": -1.29, "RPBE": -1.55}]}, {"quantity": "the greatest kinetic energy of any of the slab's atoms, in eV", "methods_and_checks": [{"for": ["bare Cu(111)"], "about": "Each value is from one trajectory of a neutral atom into a slab at rest, by Born–Oppenheimer dynamics in VASP in the functional that is named. In r²SCAN this method passed our check against measured scattering and trapping of noble gases on Pt and W, which doesn't test damage or sputtering."}, {"for": ["bare Cu(111), after adding 9.1 Cl per nm²"], "about": "Each value is from one trajectory of a neutral atom into a slab at rest, by Born–Oppenheimer dynamics in VASP in the functional that is named. It hasn't been checked against measurements."}], "members": [{"member": "bare Cu(111)", "note": "Its own record lists a doubt.", "r²SCAN": 40.36}, {"member": "bare Cu(111), after adding 9.1 Cl per nm²", "note": "Its own record lists a doubt.", "r²SCAN": 30.76, "PBEsol": 31.7, "RPBE": 32.47}]}, {"quantity": "the potential energy at the step with the greatest force on the projectile, in eV", "methods_and_checks": ["Single points in VASP on structures from one r²SCAN trajectory for each member, counted from the slab at rest and the projectile far away. All the methods share those structures, and what an impact leaves is partly chance, so their agreement doesn't make a jump between members a trend. No such energy has been checked against a measurement."], "members": [{"member": "bare Cu(111)", "note": "Its own record lists a doubt.", "r²SCAN": 31.79, "r²SCAN+rVV10": 31.59, "PBEsol": 30.93, "RPBE": 32.81}, {"member": "bare Cu(111), after adding 9.1 Cl per nm²", "note": "Its own record lists a doubt.", "r²SCAN": 29.23, "r²SCAN+rVV10": 28.98, "PBEsol": 27.72, "RPBE": 30.12}], "agreement": {"margin": 0.2, "all methods": {"on_each_member's_sign": {"agree": 2, "disagree": 0}, "on_each_pair's_order": {"agree": 1, "disagree": 0}}, "r²SCAN+rVV10 against r²SCAN": {"on_each_member's_sign": {"agree": 2, "disagree": 0}, "on_each_pair's_order": {"agree": 1, "disagree": 0}, "mean_difference": -0.225, "mean_absolute_difference_as_percent_of_the_mean_size": 0.7, "mean_absolute_difference_in_changes_between_members_as_percent_of_their_mean_size": 2.0}, "PBEsol against r²SCAN": {"on_each_member's_sign": {"agree": 2, "disagree": 0}, "on_each_pair's_order": {"agree": 1, "disagree": 0}, "mean_difference": -1.19, "mean_absolute_difference_as_percent_of_the_mean_size": 3.9, "mean_absolute_difference_in_changes_between_members_as_percent_of_their_mean_size": 25.4}, "RPBE against r²SCAN": {"on_each_member's_sign": {"agree": 2, "disagree": 0}, "on_each_pair's_order": {"agree": 1, "disagree": 0}, "mean_difference": 0.955, "mean_absolute_difference_as_percent_of_the_mean_size": 3.1, "mean_absolute_difference_in_changes_between_members_as_percent_of_their_mean_size": 5.1}}}]}